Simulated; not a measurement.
{"formula": "LaY2TaO7", "space_group": "Cmcm", "property": "Raman spectrum", "method": {"name": "harmonic modes at Γ, from force constants, Born charges and Raman tensors by perturbation theory in r²SCAN, with Placzek's formula for a powder's areas at 532 nm and 300 K, off resonance", "program": "The DFT code, with our own scripts for the modes, their symmetries and their areas", "known_error": "In our tests on 40 insulators, half of 110 measured Raman lines were met within 1.4%, and nine in ten within 7%; the line of largest area was the one that is measured strongest in 8 of 10 crystals (whose spectra we took from memory), and no efficiency was set against a measured one."}, "notes": ["Strongest means of largest area. Widths aren't calculated, and a narrow line may stand taller.", "Only a few kinds of bond are examined in naming a mode's motion, so it may also stretch others.", "The values leave out spin–orbit coupling.", "The remaining notes are on the crystal's structure and ground state.", "In a wide-gap oxide of Ti, V, Nb, Ta, Mo or W, the gap in r²SCAN is typically 0 to 15% below the measured edge of absorption, by our tests."], "caution": "Some of these results are doubtful; see the notes after them.", "structure": {"cell": {"a": 7.535, "b": 10.581, "c": 7.6}, "sites": [["La", "4a", 0, 0, 0], ["Y", "8g", 0.2333, 0.266, 0.25], ["Ta", "4b", 0, 0.5, 0], ["O", "4c", 0, 0.1451, 0.25], ["O", "4c", 0, 0.4384, 0.25], ["O", "4c", 0, 0.8614, 0.25], ["O", "16h", 0.1919, 0.3741, 0.5317]], "relaxed_in": "r²SCAN", "starting_structure": "a guess, made by putting other elements into another crystal's structure, and relaxing or resizing it with learned potentials"}, "values": {"lines_allowed_by_symmetry": 27, "strongest_line_cm-1": 356, "strongest_line_percent_of_area": 22, "strongest_line_efficiency_1e-9_per_cm_per_sr": 110, "total_efficiency_1e-9_per_cm_per_sr": 520, "lines": [{"frequency_cm-1": 119, "symmetry": "B1g", "area_percent_of_strongest": 12, "kinetic_energy_and_motion": "Y 93%"}, {"frequency_cm-1": 159, "symmetry": "Ag", "area_percent_of_strongest": 17, "kinetic_energy_and_motion": "Y 98%"}, {"frequency_cm-1": 169, "symmetry": "B1g", "area_percent_of_strongest": 3, "kinetic_energy_and_motion": "Y 87%"}, {"frequency_cm-1": 179, "symmetry": "B2g", "area_percent_of_strongest": 3, "kinetic_energy_and_motion": "Y 80%, O 20%"}, {"frequency_cm-1": 208, "symmetry": "B1g", "area_percent_of_strongest": 46, "kinetic_energy_and_motion": "O 96%"}, {"frequency_cm-1": 210, "symmetry": "B3g", "area_percent_of_strongest": 6, "kinetic_energy_and_motion": "Y 93%"}, {"frequency_cm-1": 220, "symmetry": "B2g", "area_percent_of_strongest": 3, "kinetic_energy_and_motion": "O 83%, Y 17%"}, {"frequency_cm-1": 229, "symmetry": "B1g", "area_percent_of_strongest": 18, "kinetic_energy_and_motion": "O 93%"}, {"frequency_cm-1": 236, "symmetry": "Ag", "area_percent_of_strongest": 25, "kinetic_energy_and_motion": "Y 59%, O 41%"}, {"frequency_cm-1": 268, "symmetry": "Ag", "area_percent_of_strongest": 12, "kinetic_energy_and_motion": "O 80%, Y 20%"}, {"frequency_cm-1": 324, "symmetry": "B3g", "area_percent_of_strongest": "<1", "kinetic_energy_and_motion": "O 97%"}, {"frequency_cm-1": 344, "symmetry": "Ag", "area_percent_of_strongest": 19, "kinetic_energy_and_motion": "O 79%, Y 21%"}, {"frequency_cm-1": 356, "symmetry": "B3g", "area_percent_of_strongest": 100, "kinetic_energy_and_motion": "O 100%"}, {"frequency_cm-1": 362, "symmetry": "B2g", "area_percent_of_strongest": 20, "kinetic_energy_and_motion": "O 97%"}, {"frequency_cm-1": 385, "symmetry": "B3g", "area_percent_of_strongest": 15, "kinetic_energy_and_motion": "O 99%"}, {"frequency_cm-1": 391, "symmetry": "Ag", "area_percent_of_strongest": 57, "kinetic_energy_and_motion": "O 98%"}, {"frequency_cm-1": 404, "symmetry": "B1g", "area_percent_of_strongest": 4, "kinetic_energy_and_motion": "O 94%"}, {"frequency_cm-1": 427, "symmetry": "Ag", "area_percent_of_strongest": 6, "kinetic_energy_and_motion": "O 100%"}, {"frequency_cm-1": 462, "symmetry": "B1g", "area_percent_of_strongest": "<1", "kinetic_energy_and_motion": "O 99%"}, {"frequency_cm-1": 483, "symmetry": "B3g", "area_percent_of_strongest": "<1", "kinetic_energy_and_motion": "O 97%"}, {"frequency_cm-1": 506, "symmetry": "B1g", "area_percent_of_strongest": 5, "kinetic_energy_and_motion": "O 99%"}, {"frequency_cm-1": 522, "symmetry": "Ag", "area_percent_of_strongest": 10, "kinetic_energy_and_motion": "O 99%"}, {"frequency_cm-1": 609, "symmetry": "B2g", "area_percent_of_strongest": 1, "kinetic_energy_and_motion": "O 100%; stretches Ta–O"}, {"frequency_cm-1": 645, "symmetry": "B3g", "area_percent_of_strongest": "<1", "kinetic_energy_and_motion": "O 100%; stretches Ta–O"}, {"frequency_cm-1": 680, "symmetry": "B1g", "area_percent_of_strongest": "<1", "kinetic_energy_and_motion": "O 100%; stretches Ta–O"}, {"frequency_cm-1": 760, "symmetry": "Ag", "area_percent_of_strongest": 76, "kinetic_energy_and_motion": "O 100%; stretches Ta–O"}, {"frequency_cm-1": 854, "symmetry": "B3g", "area_percent_of_strongest": "<1", "kinetic_energy_and_motion": "O 100%; stretches Ta–O"}], "optical_modes_by_where_symmetry_allows_them": {"Raman": "8Ag + 8B1g + 4B2g + 7B3g", "infrared": "10B1u + 11B2u + 9B3u", "neither Raman nor infrared": "6Au"}, "mean_electronic_permittivity": 4.29}, "ground_state": {"method": "r²SCAN", "program": "dft", "energy_above_hull_meV_per_atom": 0, "magnetic_order": "none"}, "notes_on_the_results": {"notes": ["The line at 760 cm⁻¹ is 76% as strong as the strongest, so the calculation's error could make them change places.", "In the vibration at 356 cm⁻¹, with the largest move of an atom taken as 0.1 Å, the first-order changes of length include −0.04 to +0.04 Å for Y–O (2.17 to 2.53 Å long, and changing most at 2.45) and −0.08 to +0.08 Å for La–O (2.40 to 2.69 Å long, and changing most at 2.44).", "For the three strongest lines, the sites with at least 15% of the kinetic energy are: O4 (60%) and O1 (38%) in the B3g line at 356 cm⁻¹; O4 (99%) in the Ag line at 760 cm⁻¹; O4 (75%) and O1 (21%) in the Ag line at 391 cm⁻¹. An element's sites are numbered in the structure's order.", "A separate calculation of its harmonic spectrum, by frozen waves, found no imaginary mode at its own wavevectors."]}, "run_times": {"this_property": ["r²SCAN DFPT Γ-point phonons, permittivity and Born charges with their ground state (22 atoms, 36 k-points, further k-points of its own for the field's response): 48 s on 16 vCPUs (AMD EPYC).", "r²SCAN DFPT Raman tensors and χ⁽²⁾ with their ground state (22 atoms, 18 k-points, 3×3×3 k-mesh for the density and further k-points of its own for the field's response): 2.4 min on 16 vCPUs (Intel Xeon).", "Together these used 52 vCPU-minutes."]}}